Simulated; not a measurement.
{"material": "Pm-3n Nb₃Sn(111) on R-3m NaTmS₂(0001)", "family": "metals on semiconductors and insulators", "design": {"substrate": "NaTmS2", "film": "Nb3Sn", "fit": 1}, "method": "One abrupt interface between two stoichiometric slabs in vacuum, at 0 K, with the film strained to the substrate. Indices are on the axes of each space group's standard setting. Each crystal was relaxed beforehand in r²SCAN+rVV10 in VASP. The learned potential PET-MAD ranked its faces and endings, and with D3 chose the arrangement, and but for magnetic metals and some other magnets set the film's thinning and inner displacements and each slab's far face, which DFT holds as they are. r²SCAN+rVV10 in our DFT code (PAW, 480 eV, dipole correction) relaxed up to 6 Å on each side of the interface, and the same atoms of each slab alone, for up to three pairs of endings. The values are those of the pair with the highest work of separation less the cost of its two cuts, which is the potential's less what the bare slabs gain in DFT. Band edges are those of the unstrained bulk crystals in HSE06, plus any spin–orbit shift from r²SCAN in VASP, lined up by the atoms' potentials in each slab's middle, and followed to the interface along any field there.", "check_against_measurements": {"summary": "The barriers were compared with published measurements on 249 pairs, whatever face was measured and with a pair's two barriers related by its measured gap, and were 0.45 eV off for electrons and 0.53 for holes (root mean square), with the largest misses on wide gaps. Their differences between two substrates under one metal beat predicting none, though for electrons only narrowly without the gaps of over 5 eV, but those between two metals on one substrate didn't: they were 0.44 eV off against 0.38, though 70% of those measured at 0.2 eV or more had the right sign. The works were compared with those of 62 pairs, mostly from liquid drops on ceramics or glass and then raised by 28% (the median by which the solid metals' calculated surface energies exceed their liquids' measured surface tensions), and were 0.76 J/m² too high on average, most of all on nitrides, SiC and diamond, and their differences were worse than predicting none (1.04 against 0.54 J/m²). The dipole is unchecked. Where two metals' barriers were calculated to differ by 0.65 eV or more, the measured difference was typically a third of that, so a ranking of metals is the calculation's, and may not hold in real contacts. The 25 electron barriers that were calculated at 0.6 eV or less, with 1.5 eV or more for holes, were 0.5 eV too low on average. About a fifth of the library was added after this comparison: most of its magnets, ordered alloys and semimetals, every crystal of over 24 atoms, and those with Pr, Nd or a noble gas. Eleven electron barriers with those metals, seven of them Cr's, were then 0.77 eV off, or 0.43 without Cr on BN, which was 2.2 eV too low. Three more were stopped unfinished.", "properties": {"electron barrier": {"bar": "missed, with an error in a change of substrate of 0.63 eV, against a bar of 0.40 and 1.31 for predicting no change", "least_change_taken_as_resolved": "0.65 eV"}, "hole barrier": {"bar": "missed, with an error in a change of substrate of 0.80 eV, against a bar of 0.40 and 1.71 for predicting no change", "least_change_taken_as_resolved": "0.8 eV"}}, "failed": {"a barrier's change between two metals on one substrate": "an error of 0.44 eV, against a bar of 0.40 and 0.38 for predicting no change", "work of separation": "an error in a change of 1.04 J/m², against a bar of 0.45 and 0.54 for predicting no change"}}, "known_limit": "Against measurements of liquid metals on crystals with a gap, this method's works of separation did worse than predicting no change. They are those of ideal, clean faces, and can be many times the measured ones, above all on diamond, SiC and nitrides. Where our DFT code holds a lanthanide's 4f shell in the core, it uses pslibrary's PAW files with an added f projector. That projector was set by agreement with VASP, so a repeat in VASP isn't wholly independent.", "warnings": ["The 4f electrons of Tm are held in the core, as for a trivalent atom, by pslibrary's PAW files with an added f projector that was set by agreement with VASP.", "Nothing tests how far the two crystals would react in time, or whether this interface could be grown. Other faces, endings or oxygen contents can give very different values."], "caution": "Some of these results are doubtful; see the notes after them.", "substrate": {"formula": "NaTmS2", "space_group": "R-3m", "lattice_lengths_A": [3.896, 3.896, 19.649], "face": "(0001)", "cells_in_the_ending": 2, "outer_planes_before_relaxing": "Na, S₂ at 1.8 Å", "on_the_relaxed_bare_face": "each element's outermost atom lies at a depth of 0.0 Å for Na, 1.4 Å for S and 2.9 Å for Tm", "hse06_gap_eV": 3.17, "r2scan_rvv10_gap_without_spin_orbit_coupling_eV": 2.67, "spin_orbit_coupling_included": true, "bare_ionisation_energy_eV": 3.58, "bare_electron_affinity_eV": 0.41}, "film": {"formula": "Nb3Sn", "space_group": "Pm-3n", "lattice_lengths_A": [5.291, 5.291, 5.291], "face": "(111)", "cells_in_the_ending": 1, "outer_planes_before_relaxing": "Nb₃, Sn at 0.8 Å, Nb₃ at 1.5 Å, Sn at 2.3 Å", "on_the_relaxed_bare_face": "each element's outermost atom lies at a depth of 0.0 Å for Nb and 0.4 Å for Sn", "note": "The lattice lengths are the unstrained crystal's, and the bare levels the strained film's.", "bare_work_function_eV": 3.75}, "fit": "1 cell of Nb₃Sn(111) on 4 of NaTmS₂(0001), with [1-10] along [1-210], in 52.6 Å² and 80 atoms; the film is strained by +4.1% and +4.1% in the plane and −4.0% along its normal", "values": {"electron_barrier_eV": 0.38, "hole_barrier_eV": 2.79, "work_of_separation_J_per_m2": 1.08, "shortest_distance_across_A": 2.71, "interface_dipole_eV": 2.96}, "standard_errors": {}, "definitions": {"electron_barrier_eV": "The substrate's conduction edge less the Fermi level.", "hole_barrier_eV": "The Fermi level less the substrate's valence edge.", "work_of_separation_J_per_m2": "The energy to part the interface into two relaxed slabs, with the film still strained.", "shortest_distance_across_A": "The shortest distance between an atom of the substrate and one of the film.", "interface_dipole_eV": "How far joining raises the film's levels against the substrate's, from where a common vacuum level puts them."}, "search": ["the learned potential PET-MAD, with D3's dispersion, relaxed 32 placings of 2 pairs of endings, and has a work of separation of 1.25 J/m² for this one", "NaTmS₂(0001) is made neutral by a partly filled outer plane, and ends, before relaxing and in 2 cells of its face, in Na, S₂ at 1.8 Å", "Nb₃Sn ends, before relaxing and in one cell of its face, in Nb₃, Sn at 0.8 Å, Nb₃ at 1.5 Å, Sn at 2.3 Å", "the potential has no spin, and was given Y in place of Tm"], "other_endings": ["in the same DFT with Nb₃Sn ending in Sn, Nb₃ at 0.8 Å, Sn at 1.5 Å, Nb₃ at 2.3 Å, which ranks 0.39 J/m² behind: electron barrier 0.25 eV, hole barrier 2.91 eV, dipole +3.54 eV and work of separation 0.71 J/m², with a bare work function of 4.20 eV for Nb₃Sn and Nb–S nearest across (its joined cell's furthest atom, of Nb, moved 0.90 Å)"], "bonding": "shortest distance across 2.71 Å (Nb–S, the film's atom first); contacts within 1.17 times their covalent radii and 0.7 Å of both atoms' shortest: Nb–S 5.7 per nm² at 2.71–2.79 Å, Nb–Na 11.4 per nm² at 2.97–3.34 Å, Sn–Na 3.8 per nm² at 3.27–3.37 Å", "structure": {"cell_A": [[-7.792, 0.0, 0.0], [3.896, -6.748, 0.0], [0.0, 0.0, 44.8]], "symbols": "Na S S Tm Tm S S Na Na S S Tm Tm S S Na Na S S Tm Tm S S Na Na S S Tm Tm S S Na Na S S Tm Tm S S Na Na S S Tm Tm S S Na Sn Nb Nb Nb Sn Nb Nb Nb Sn Nb Nb Nb Sn Nb Nb Nb Sn Nb Nb Nb Sn Nb Nb Nb Sn Nb Nb Nb Sn Nb Nb Nb", "substrate_atoms": 48, "positions_from_the_learned_potential_A": [[-1.97, -3.39, 6.76], [-3.9, -4.5, 8.19], [-0.0, -4.5, 8.14], [0.01, -2.24, 9.68], [-1.97, -5.63, 9.72], [-1.93, -3.36, 11.23], [-0.02, -0.01, 11.24], [0.0, -4.5, 13.02], [-3.9, -4.5, 13.02], [-1.95, -5.62, 14.8], [-0.0, -2.25, 14.8], [1.95, -3.37, 16.29], [-1.95, -3.37, 16.29], [0.0, -4.5, 17.78], [-3.9, -4.5, 17.78], [0.0, -2.25, 19.57], [-1.95, -5.62, 19.57], [-1.97, -3.32, 21.42], [1.94, -3.39, 21.34], [-3.94, -4.51, 22.89], [-0.0, -4.48, 22.87], [0.11, -2.19, 24.54], [-2.01, -5.66, 24.25], [-1.67, -3.66, 25.84], [-3.92, -0.02, 6.76], [-5.85, -1.12, 8.19], [-1.95, -1.13, 8.14], [1.96, -5.62, 9.68], [-3.92, -2.26, 9.72], [0.02, -6.74, 11.23], [1.93, -3.38, 11.24], [-1.95, -1.12, 13.02], [-5.84, -1.12, 13.02], [-3.9, -2.25, 14.8], [1.95, -5.62, 14.8], [3.9, -6.75, 16.29], [0.0, -6.75, 16.29], [-1.95, -1.12, 17.78], [-5.84, -1.12, 17.78], [1.95, -5.62, 19.57], [-3.9, -2.25, 19.57], [-3.84, -0.02, 21.41], [-0.02, -0.02, 21.39], [-5.84, -1.15, 22.85], [-1.91, -1.1, 23.0], [1.87, -5.56, 24.57], [-3.84, -2.33, 24.54], [-0.3, -6.74, 25.81], [-5.74, -3.21, 38.04], [-4.73, -0.28, 37.15], [-1.0, -3.83, 37.15], [-3.69, -5.56, 37.15], [-1.84, -0.98, 36.7], [-6.66, -1.42, 35.92], [0.95, -4.92, 35.93], [-3.72, -3.34, 35.93], [-1.84, -5.47, 34.96], [-0.83, -2.7, 34.5], [3.04, -5.99, 34.49], [-3.84, -0.99, 34.5], [-5.74, -3.23, 33.69], [-2.84, -3.74, 32.94], [-6.74, -0.46, 32.94], [0.16, -5.47, 32.94], [-1.84, -0.97, 32.21], [-4.72, -4.99, 31.49], [-4.71, -1.46, 31.48], [0.02, -3.22, 31.48], [-1.85, -5.46, 30.77], [1.06, -5.97, 29.98], [-2.85, -2.73, 29.99], [0.17, -0.95, 29.97], [-5.73, -3.23, 29.48], [-4.89, -0.56, 28.67], [-0.66, -3.8, 28.65], [-3.83, -5.3, 28.54], [-1.85, -0.98, 27.84], [0.91, -2.02, 27.08], [1.63, -4.76, 27.07], [-4.23, -2.84, 27.09]], "relaxed_positions_A": [[-1.97, -3.39, 6.76], [-3.9, -4.5, 8.19], [-0.0, -4.5, 8.14], [0.01, -2.24, 9.68], [-1.97, -5.63, 9.72], [-1.93, -3.36, 11.23], [-0.02, -0.01, 11.24], [0.0, -4.5, 13.02], [-3.9, -4.5, 13.02], [-1.95, -5.62, 14.8], [0.0, -2.25, 14.8], [1.95, -3.37, 16.29], [-1.95, -3.37, 16.29], [0.0, -4.5, 17.78], [-3.9, -4.5, 17.78], [0.0, -2.25, 19.57], [-1.95, -5.62, 19.57], [-1.97, -3.32, 21.41], [1.95, -3.38, 21.32], [-3.94, -4.51, 22.86], [0.0, -4.48, 22.81], [0.11, -2.2, 24.41], [-1.99, -5.65, 24.14], [-1.67, -3.68, 25.77], [-3.92, -0.02, 6.76], [-5.85, -1.12, 8.19], [-1.95, -1.13, 8.14], [1.96, -5.62, 9.68], [-3.92, -2.26, 9.72], [0.02, -6.74, 11.23], [1.93, -3.38, 11.24], [-1.95, -1.12, 13.02], [-5.84, -1.12, 13.02], [-3.9, -2.25, 14.8], [1.95, -5.62, 14.8], [3.9, -6.75, 16.29], [0.0, -6.75, 16.29], [-1.95, -1.12, 17.78], [-5.84, -1.12, 17.78], [1.95, -5.62, 19.57], [-3.9, -2.25, 19.57], [-3.84, -0.02, 21.39], [-0.03, -0.02, 21.38], [-5.84, -1.15, 22.81], [-1.92, -1.11, 22.97], [1.86, -5.55, 24.45], [-3.86, -2.33, 24.44], [-0.31, -6.73, 25.74], [-5.74, -3.21, 37.95], [-4.73, -0.28, 37.07], [-1.0, -3.83, 37.07], [-3.69, -5.55, 37.07], [-1.84, -0.98, 36.61], [-6.65, -1.42, 35.84], [0.95, -4.92, 35.84], [-3.72, -3.34, 35.85], [-1.84, -5.47, 34.88], [-0.83, -2.7, 34.41], [3.04, -5.99, 34.41], [-3.84, -0.99, 34.42], [-5.74, -3.22, 33.61], [-2.84, -3.74, 32.86], [-6.73, -0.46, 32.85], [0.16, -5.47, 32.86], [-1.84, -0.97, 32.12], [-4.72, -5.02, 31.42], [-4.69, -1.45, 31.42], [-0.01, -3.21, 31.41], [-1.85, -5.47, 30.71], [1.03, -5.96, 29.9], [-2.84, -2.76, 29.9], [0.2, -0.94, 29.89], [-5.74, -3.23, 29.45], [-4.93, -0.58, 28.6], [-0.61, -3.86, 28.56], [-3.83, -5.23, 28.5], [-1.85, -0.98, 27.78], [0.91, -2.0, 27.08], [1.62, -4.78, 27.06], [-4.19, -2.84, 27.09]], "largest_force_eV_per_A": 0.037}, "notes_on_the_results": {"warnings": ["NaTmS₂'s bare levels, and so the dipole, are those of its partly filled plane, and may be far from a real surface's. So may the line-up, where the crystals hardly bond."]}, "run_times": ["structure search with the learned potential PET-MAD and D3 (80 atoms): 167 s on 16 vCPUs (Intel Xeon).", "r²SCAN+rVV10 potentials and edges of a bulk crystal in our DFT code (4 atoms): 8 s on 16 vCPUs (Intel Xeon).", "HSE06 band edges of a bulk crystal in our DFT code (4 atoms): 19 s on 16 vCPUs (AMD EPYC).", "r²SCAN+rVV10 relaxation of a slab in our DFT code, 5 runs (32 to 80 atoms): 91 to 725 s each on 16 vCPUs (Intel Xeon).", "r²SCAN+rVV10 single point of a slab in our DFT code, 5 runs (32 to 80 atoms): 63 to 399 s each on 16 vCPUs (Intel Xeon)."]}